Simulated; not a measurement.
{"property": "nucleation of a metal on a surface: a small cluster, flat against heaped", "metal": "Au", "atoms": 5, "substrate": "Mo(110)", "series": ["Au clusters on Mo(110), by the number of atoms", "Clusters of 5 atoms on Mo(110), by the metal", "Clusters of 5 Au atoms, by the substrate"], "slab": "The slab was cut from the bulk crystal, and its lowest 48 atoms are held. Its cell has 96 atoms.", "method": "Plane-wave PAW DFT, with a dipole correction, a 3×3 k-mesh and 0.15 eV of Gaussian smearing, from which the energies are extrapolated to none. r²SCAN+rVV10 (cutoff 450 eV) chose the structures. RPBE (420 eV) and PBEsol (420 eV) relaxed those again wherever they give a value, with no wider search. Each of these has its own lattice constant. In the DFT code each final energy had a search for lower electronic states with collinear spins, which doesn't try every magnetic order. There is no spin–orbit, zero-point or thermal term, and no vibrations were calculated. The free atom is in each method's lowest state, which needn't be the real atom's.", "search": "The learned potentials PET-MAD-S v1.6.0 and PET-OMat-S v1.0.0 (with D3) relaxed 200 random, grown and altered starts, and any that split or came within 4.3 Å of its periodic image was dropped. r²SCAN+rVV10 at 450 eV on a 2×2 k-mesh shifted off Γ began to relax 16 of their low structures, and went on with 7, of which 4 had the full settings. A potential also chose some of the relaxations' steps, but every structure here ends on DFT's own forces (at most 0.06 eV/Å, or 0.08 in the other relaxed methods).", "definitions": "A cluster is heaped if an atom sits on top of others, or stands over 1.2 Å above one and clearly further from the slab, so an upright one counts. Any other is called flat, and can be tilted, puckered or even three-dimensional. Either may be a saddle. One under which a bond of the slab has parted counts apart, as reacted. Reactions, alloying and defects weren't searched for. But for their difference, the energies are of the lower of flat and heaped, and a positive binding is a gain.", "known_errors": "This method missed our own marks against measurements. In r²SCAN+rVV10, dimers' binding on metals had a median error of 47% (0.09 eV; always guessing the measured median gives 34%), too strong in 6 of 14, with the right sign in 10 of 11 changes over 0.1 eV. Lone atoms' binding, nearly all on metals, had a median error of 26% (0.53 eV; always guessing the measured median gives 15%), too strong in 21 of 26, with the right sign in 48 of 62 changes over 0.1 eV. Whether the flat cluster of six is the lower gave the observed wetting in 50 of 59 pairs, and wrongly said 'wets' in 9 and 'does not wet' in 0, while guessing that metals alone are wetted gets 50. No nitride, silica or passivated face was among these. A search of twice the effort from another seed, on 25 random pairs of this sort, ended over 0.1 eV lower for 8 of 129 structures and as much higher for 1 (by at most 1.2 eV, or 11% of that one's binding against free atoms). It found 6 forms that the first hadn't, and missed 3. With a denser mesh (and a metal one layer thicker) or a wider sheet, the binding per atom of 12 clusters of four against free atoms moved by at most 0.09 eV (2%). Heaped less flat moved by at most 0.11 eV (10% of its mean size), but for one case whose new search missed the lowest heap, by 2.0 eV.", "doubts": ["Some of these results are doubtful; see the notes after them."], "energies_eV": {"heaped less flat, for the whole cluster (positive if flat is lower)": {"r²SCAN+rVV10": 0.91, "RPBE": 0.84, "PBEsol": 0.95}, "binding per atom, against lone adatoms": {"r²SCAN+rVV10": 0.09, "RPBE": -0.01, "PBEsol": 0.12}, "binding of the last atom, against a lone adatom": {"r²SCAN+rVV10": 0.14, "RPBE": 0.05, "PBEsol": 0.18}, "energy per atom over the bulk metal": {"r²SCAN+rVV10": -0.41, "RPBE": -0.68, "PBEsol": -0.45}, "binding per atom, against free atoms": {"r²SCAN+rVV10": 4.23, "RPBE": 3.13, "PBEsol": 4.19}, "binding against two clusters, of 3 and 2 atoms": {"r²SCAN+rVV10": 0.2, "RPBE": 0.07, "PBEsol": 0.24}}, "agreement_on_the_sign": {"heaped less flat, for the whole cluster (positive if flat is lower)": "all 3 methods agree", "binding per atom, against lone adatoms": "too close to tell, as a value is within 0.04 eV of zero"}, "structures_in_r²SCAN+rVV10": {"surface_cell_ang": [[10.89, -7.7], [7.26, 10.27]], "flat": {"shape": "a line", "raised_atoms": 0, "distances_between_neighbours_ang": [2.75, 2.75, 2.8, 2.82], "each_atom's_nearest_in_the_slab_ang": ["Mo 2.67, Mo 2.68, Mo 2.92", "Mo 2.73, Mo 2.73, Mo 2.90", "Mo 2.73, Mo 2.73, Mo 2.90", "Mo 2.74, Mo 2.74, Mo 2.88", "Mo 2.69, Mo 2.71, Mo 2.80"], "heights_over_the_clean_slab's_highest_atom_but_H_ang": [2.09, 2.2, 2.2, 2.21, 2.13], "largest_move_of_a_slab_atom_but_H_ang": 0.1, "bader_charge_e": -2.47, "atoms'_Hirshfeld_moments_muB": [0.0, 0.0, 0.0, 0.0, 0.0], "moment_of_the_cell_muB": 0.0, "work_function_eV": 4.57, "binding_within_the_cluster_lifted_off_and_frozen_eV": 6.51, "binding_of_that_frozen_cluster_to_the_slab_eV": 14.63, "distance_to_its_periodic_image_ang": 7.5, "atoms_from_its_middle_ang": ["Au 5.56 -0.07 -0.07", "Au 2.75 -0.01 0.03", "Au -0.01 0.01 0.03", "Au -2.76 0.02 0.04", "Au -5.55 0.04 -0.04"], "nearest_slab_atoms_ang": ["Mo 4.73 -1.52 -2.15", "Mo 6.66 1.18 -2.18", "Mo -6.14 -1.50 -2.17", "Mo -4.26 1.17 -2.13", "Mo 2.03 -1.49 -2.14", "Mo -0.70 -1.49 -2.14", "Mo 3.92 1.18 -2.13", "Mo 1.20 1.17 -2.13", "Mo -1.55 1.17 -2.13", "Mo -3.41 -1.50 -2.14", "Mo -7.05 1.14 -2.13", "Mo 7.49 -1.43 -2.10"]}, "heaped": {"shape": "three-dimensional", "raised_atoms": 1, "distances_between_neighbours_ang": [2.68, 2.68, 2.76, 2.94, 3.07, 3.09, 3.09], "each_atom's_nearest_in_the_slab_ang": ["Mo 2.73, Mo 2.75, Mo 2.75", "Mo 4.25", "Mo 2.68, Mo 2.74, Mo 2.89", "Mo 2.72, Mo 2.74, Mo 2.76", "Mo 2.69, Mo 2.71, Mo 3.02, Mo 3.09"], "heights_over_the_clean_slab's_highest_atom_but_H_ang": [2.18, 4.08, 2.16, 2.16, 2.15], "largest_move_of_a_slab_atom_but_H_ang": 0.08, "bader_charge_e": -2.12, "atoms'_Hirshfeld_moments_muB": [0.0, 0.0, 0.0, 0.0, 0.0], "moment_of_the_cell_muB": 0.0, "work_function_eV": 4.73, "binding_within_the_cluster_lifted_off_and_frozen_eV": 7.47, "binding_of_that_frozen_cluster_to_the_slab_eV": 12.76, "distance_to_its_periodic_image_ang": 8.3, "atoms_from_its_middle_ang": ["Au -0.79 1.59 -0.37", "Au -0.35 -0.23 1.54", "Au 2.15 1.36 -0.39", "Au 1.03 -1.49 -0.38", "Au -2.05 -1.23 -0.40"], "nearest_slab_atoms_ang": ["Mo 1.52 0.00 -2.60", "Mo -1.23 0.06 -2.61", "Mo -3.06 -2.58 -2.51", "Mo -2.14 2.63 -2.50", "Mo 2.42 -2.56 -2.49", "Mo 3.33 2.62 -2.52", "Mo 0.62 2.64 -2.49", "Mo -0.35 -2.58 -2.50", "Mo -3.95 0.02 -2.49", "Mo 4.23 0.03 -2.50"]}}, "lone_adatom": {"binding_against_the_free_atom_eV": {"r²SCAN+rVV10": 4.14, "RPBE": 3.15, "PBEsol": 4.07}, "in_r²SCAN+rVV10": {"each_atom's_nearest_in_the_slab_ang": ["Mo 2.67, Mo 2.67, Mo 2.91"], "heights_over_the_clean_slab's_highest_atom_but_H_ang": [2.09], "largest_move_of_a_slab_atom_but_H_ang": 0.07, "bader_charge_e": -0.57, "atoms'_Hirshfeld_moments_muB": [0.0], "moment_of_the_cell_muB": 0.0, "work_function_eV": 4.66}}, "free_atom's_unpaired_electrons": {"r²SCAN+rVV10": 1.0, "RPBE": 1.0, "PBEsol": 1.0}, "bulk_metal_cohesive_energy_eV": {"r²SCAN+rVV10": 3.82, "RPBE": 2.46, "PBEsol": 3.73}, "clean_slab_in_r²SCAN+rVV10": {"work_function_eV": 4.75}, "other_runs": "Those of the lone adatom, the clean slab and the other references are in this pair's record of two atoms, and each smaller cluster's in its own.", "notes_on_the_results": {"doubts": ["With 4 Au a learned potential gave a lower structure that came too near its periodic image, such as an endless chain, so a larger cell may hold a lower and longer shape."]}, "run_times": ["search for a cluster's structures on the learned potential PET-MAD-S v1.6.0 (101 atoms): 318 s on 8 vCPUs (AMD EPYC).", "search for a cluster's structures on the learned potential PET-OMat-S v1.0.0 (101 atoms): 270 s on 8 vCPUs (AMD EPYC).", "r²SCAN+rVV10 points of a first look at a cluster (first steps chosen on PET-MAD-S v1.6.0, corrected to them), in the DFT code, 7 runs (101 atoms): 267 to 384 s each on 8 vCPUs (AMD EPYC 9755).", "r²SCAN+rVV10 points of a first look at a cluster (first steps chosen on PET-OMat-S v1.0.0, corrected to them), in the DFT code, 9 runs (101 atoms): 150 to 420 s each on 8 vCPUs (AMD EPYC, AMD EPYC 9755).", "r²SCAN+rVV10 points that relax a cluster (first steps chosen on PET-MAD-S v1.6.0, corrected to them), in the DFT code, 2 runs (101 atoms): 94 to 365 s each on 8 vCPUs (AMD EPYC, AMD EPYC 9755).", "r²SCAN+rVV10 points that relax a cluster, with the search for lower states (first steps chosen on PET-OMat-S v1.0.0, corrected to them), in the DFT code, 3 runs (101 atoms): 579 to 1,140 s each on 32 vCPUs (AMD EPYC, AMD EPYC 9755, Intel Xeon).", "r²SCAN+rVV10 points that relax a cluster, with the search for lower states (first steps chosen on PET-MAD-S v1.6.0, corrected to them), in the DFT code (101 atoms): 668 s on 32 vCPUs (Intel Xeon).", "RPBE points that relax a cluster, with the search for lower states (first steps chosen on PET-OMat-S v1.0.0, corrected to them), in the DFT code, 2 runs (101 atoms): 390 to 1,031 s each on 32 vCPUs (Intel Xeon).", "PBEsol points that relax a cluster, with the search for lower states (first steps chosen on PET-OMat-S v1.0.0, corrected to them), in the DFT code, 2 runs (101 atoms): 562 to 596 s each on 32 vCPUs (AMD EPYC 9755).", "r²SCAN+rVV10 single points of a cluster lifted off its slab, with the search for lower states, in the DFT code, 2 runs (5 atoms): 89 to 109 s each on 8 vCPUs (AMD EPYC 9755)."]}